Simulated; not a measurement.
{"formula": "Cs2RuTe3O12", "space_group": "R-3m", "property": "a calculation that gave no result", "of": {"calculation": "magnetocrystalline anisotropy", "settings": {"functional": "r2SCAN", "self-consistent": false}}, "method": {"name": "magnetocrystalline anisotropy, for the crystal as relaxed in r²SCAN", "program": "dft"}, "notes": ["The remaining notes are on the crystal's structure and ground state.", "The magnetic orders were compared without spin–orbit coupling, which is strong on Ru, and can change which is lowest.", "r²SCAN can choose the wrong magnetic order, or give one to a crystal that really has none."], "caution": "The crystal's structure or ground state is in some doubt; see the notes after the results.", "structure": {"cell": {"a": 7.27, "c": 17.356}, "sites": [["Cs", "6c", 0, 0, 0.3743], ["Ru", "3a", 0, 0, 0], ["Te", "9d", 0.5, 0, 0.5], ["O", "18h", 0.1296, 0.8704, 0.1897], ["O", "18h", 0.1333, 0.8667, 0.9399]], "relaxed_in": "r²SCAN", "starting_structure": "a guess, made by putting other elements into another crystal's structure, and relaxing or resizing it with learned potentials"}, "ground_state": {"method": "r²SCAN", "program": "dft", "energy_above_hull_meV_per_atom": 0, "magnetic_order": "antiferromagnetic"}, "notes_on_the_results": {"notes": ["The anisotropy is not settled, since the spins' response to spin–orbit coupling could not be solved in second variation. Self-consistent runs, which don't need that response, weren't made.", "The remaining notes are on the crystal's structure and ground state.", "Without a U, the gap in r²SCAN of a compound with moments on an open d shell can be several times too narrow."]}, "run_times": {"this_calculation": ["r²SCAN single point with force-theorem magnetic anisotropy, stopped by an error (36 atoms, 32 k-points, spin-polarised): 2.0 min on 16 vCPUs (Intel Xeon).", "r²SCAN single point (36 atoms, 32 k-points, spin-polarised): 21 s on 16 vCPUs (Intel Xeon).", "pymatgen, Ewald sums of magnetic dipoles: 2 s on 4 vCPUs (AMD EPYC).", "Together these used 37 vCPU-minutes."]}}